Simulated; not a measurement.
{"subject": "a clean grain boundary", "material": "RhAl (CsCl type)", "boundary": "Σ3 (44-5)/(-2-27)[1-10] asymmetric tilt boundary", "method": "Plane-wave PAW DFT in our DFT code, at 0 K, without vibrations or spin–orbit coupling. The cell is a periodic bicrystal of 132 atoms, with two equivalent boundaries about 13 Å apart. r²SCAN relaxed its atoms (to 0.01 eV/Å, from a shaken start in place of the program's test for saddles) and its third vector, with the other two held at r²SCAN's bulk lattice. The boundary's energy is the bicrystal's excess over the perfect crystal, on the same k-points in the plane. The work of separation is the energy to part one boundary into two faces in the same repeat, so it has no plastic work and no larger reconstruction. The faces are as the cut leaves them, and may keep part of the boundary. r²SCAN relaxed the faces on a coarser mesh, and their energy is on the bicrystal's. The values in PBEsol and RPBE are single points on r²SCAN's structures, scaled evenly to each method's own bulk volume. The bicrystal's mesh has 56 k-points, a Gaussian smearing of 0.15 eV is extrapolated to none, and the smooth cutoff's middle is 450 eV in r²SCAN, 450 eV in PBEsol and 450 eV in RPBE. The search for lower electronic states was on for these energies.", "search": "Potentials only proposed the structures. 2,272 trials, many with annealing, varied the grains' slide and the boundary's number of atoms, in one coincidence cell alone, at the crystal's own composition. Most ran on the learned potential NEP89, and the learned potential PET-MAD ranked the best. The first two searches, which were independent, ended on the same energy. r²SCAN relaxed 3 candidates, and this is the lowest that ended soundly, or the simplest within 0.003 J/m² plus 0.7% of it. The cut is the weakest that the potential found among 104 flat and wavy ones, with the two weakest compared in r²SCAN.", "lab_check": "Our energies of conducting compounds' boundaries have no lab check, as we found no usable measurement.", "our_tests": "These are of samples from all our crystals. Of 62 boundaries searched again, about three times as long and from other seeds, 4 fell by 3 to 5% in energy and no other by over 1%. In 30, grains 1.7 times as thick changed the energy by 1.3% on average (at most 6.5%), and the excess volume by 0.03 Å (10% of its mean). Relaxing 13 again, with no symmetry and the program's own tolerances and test for saddles, left 12 within 0.5%, while one grain of the other transformed. On six, VASP's r²SCAN was within 3% of our DFT code's in the work of separation, and in the energy within 4%, or 0.003 J/m² for a twin of 0.02.", "doubts": ["Its work of separation is an upper bound, as a larger repeat or a further search may find a weaker cut."], "geometry": {"disorientation_deg": 60.0, "lower_grain's_directions": {"x": "[1-10]", "y": "[-5-5-8]"}, "r²SCAN_lattice_constants_A": [2.979, 2.979, 2.979], "in_series": ["the misorientation of the (111) twin, on other planes through [1-10], at 76.7° (the plane's inclination to (111))"]}, "boundary_energy_J_m2": {"r²SCAN": 1.049, "PBEsol": 1.026, "RPBE": 0.889}, "work_of_separation_J_m2": {"r²SCAN": 3.84, "PBEsol": 4.05, "RPBE": 3.16}, "agreement": "The methods agree on the sign of the boundary's energy, and span 15% of r²SCAN's value. The methods agree on the sign of the work of separation, and span 23% of r²SCAN's value.", "r²SCAN_form": {"about": "A bond joins unlike atoms within 3.22 Å, so any between like atoms go uncounted. An atom is disturbed if its nearest shells, of twelve or more atoms, lie, as a root mean square, over a tenth of the shortest bond from their places in either grain. A hole's radius is the distance from its middle to the nearest nucleus. Counts are for one boundary.", "excess_volume_A3_per_A2": 0.4, "repeat_in_coincidence_cells": 1, "repeat's_area_A2": 67.0, "the_boundary's_plane_is": "no mirror or glide plane", "disturbed_atoms_per_nm2": 34.3, "net_bonds_missing_per_nm2": 14.9, "bonds_cut_in_separation_per_nm2": 25.4, "shortest_distances_A": {"bicrystal": {"Al–Al": 2.65, "Al–Rh": 2.45, "Rh–Rh": 2.73}, "bulk": {"Al–Al": 2.98, "Al–Rh": 2.58, "Rh–Rh": 2.98}}, "roomiest_hole's_radius_A": {"bicrystal": 2.44, "bulk": 1.67}}, "r²SCAN_sites": {"about": "The 12 most disturbed of the boundary's unlike sites, and then the bulk's.", "columns": ["element", "height_over_the_boundary_A", "in_each_repeat", "bonds", "shortest_bond_A", "mean_bond_A", "voronoi_volume_A3", "bader_charge_e"], "rows": [["Al", 0.82, 1, 8, 2.45, 2.63, 13.9, 2.04], ["Al", -0.35, 1, 8, 2.54, 2.62, 14.0, 2.03], ["Rh", 0.26, 1, 8, 2.55, 2.62, 13.9, -2.33], ["Rh", -0.93, 1, 8, 2.53, 2.58, 13.6, -2.9], ["Al", -1.4, 1, 6, 2.53, 2.61, 17.3, 1.87], ["Rh", 0.6, 1, 7, 2.5, 2.68, 15.6, -2.07], ["Al", -0.93, 1, 9, 2.49, 2.74, 15.6, 1.93], ["Rh", 1.53, 1, 6, 2.45, 2.51, 13.5, -2.04], ["Al", 0.48, 1, 6, 2.49, 2.59, 15.2, 1.95], ["Rh", -2.15, 1, 7, 2.51, 2.54, 13.3, -2.5], ["Rh", -0.25, 1, 6, 2.47, 2.62, 14.4, -1.49], ["Al", 1.13, 1, 6, 2.56, 2.63, 15.4, 1.97], ["Rh", "bulk", null, 8, 2.58, 2.58, 13.2, -2.15], ["Al", "bulk", null, 8, 2.58, 2.58, 13.2, 2.15]]}, "r²SCAN_other_forms": [{"repeat_in_coincidence_cells": 1, "boundary_energy_J_m2": 1.049, "excess_volume_A3_per_A2": 0.18}, {"repeat_in_coincidence_cells": 1, "boundary_energy_J_m2": 1.054, "excess_volume_A3_per_A2": 0.24}], "r²SCAN_structure": {"about": "The relaxed bicrystal, in Cartesian Å. One boundary lies at z = 13.42, and the other at about 1.", "cell": [[4.212, 0.0, 0.0], [-2.106, 15.901, 0.0], [0.0, 3.406, 26.838]], "atoms": ["Al 2.11 14.02 0.10", "Rh 2.11 2.41 0.32", "Al 0.00 6.77 0.44", "Rh 2.11 11.52 0.67", "Rh 0.00 15.39 1.18", "Al 2.11 9.04 1.27", "Al 0.00 12.85 1.72", "Rh 2.11 6.56 1.85", "Al 0.00 0.83 1.86", "Al 2.11 4.05 2.33", "Rh 0.00 10.32 2.38", "Rh 2.11 13.92 2.67", "Al 0.00 7.78 2.89", "Rh 2.11 1.63 3.07", "Al 2.11 11.43 3.25", "Rh 0.00 5.26 3.44", "Al 0.00 15.06 3.63", "Rh 2.11 8.91 3.86", "Al 0.00 2.78 3.91", "Rh 0.00 12.56 4.29", "Al 2.11 6.37 4.37", "Rh 2.11 16.15 4.62", "Al 0.00 10.05 4.85", "Rh 2.11 3.88 4.97", "Al 2.11 13.67 5.23", "Rh 0.00 7.55 5.43", "Al 2.11 1.38 5.57", "Rh 2.11 11.16 5.84", "Al 0.00 5.01 5.92", "Rh 0.00 14.78 6.22", "Al 2.11 8.65 6.40", "Rh 0.00 2.50 6.55", "Al 0.00 12.28 6.84", "Rh 2.11 6.12 6.94", "Al 2.11 15.90 7.17", "Rh 0.00 9.78 7.41", "Al 2.11 3.62 7.51", "Rh 2.11 13.40 7.80", "Al 0.00 7.25 7.95", "Rh 2.11 1.12 8.13", "Al 2.11 10.89 8.42", "Rh 0.00 4.74 8.50", "Al 0.00 14.52 8.78", "Rh 2.11 8.35 8.91", "Al 0.00 2.23 9.11", "Rh 0.00 12.02 9.38", "Al 2.11 5.86 9.50", "Rh 2.11 15.65 9.72", "Al 0.00 9.53 9.97", "Rh 2.11 3.34 10.05", "Al 2.11 13.12 10.44", "Rh 0.00 6.99 10.48", "Al 0.00 16.74 10.72", "Rh 2.11 10.64 10.90", "Al 0.00 4.47 11.09", "Rh 0.00 14.27 11.27", "Al 2.11 8.12 11.46", "Rh 0.00 1.98 11.67", "Rh 2.11 5.58 11.97", "Al 0.00 11.86 12.02", "Al 2.11 15.07 12.49", "Rh 0.00 9.34 12.49", "Al 2.11 3.05 12.62", "Al 0.00 6.86 13.07", "Rh 0.00 16.41 13.17", "Rh 0.00 4.39 13.68", "Al 2.11 9.13 13.90", "Rh 0.00 13.49 14.02", "Al 0.00 1.88 14.24", "Rh 2.11 6.46 14.55", "Al 0.00 10.99 14.55", "Rh 2.11 15.44 14.95", "Al 2.11 3.98 15.14", "Al 2.11 12.86 15.21", "Rh 0.00 8.42 15.26", "Rh 0.00 17.37 15.75", "Al 0.00 5.90 15.85", "Rh 2.11 10.39 16.05", "Al 0.00 14.84 16.17", "Rh 0.00 3.40 16.48", "Al 2.11 7.88 16.63", "Rh 0.00 12.33 16.78", "Al 2.11 16.78 17.06", "Rh 2.11 5.37 17.30", "Al 0.00 9.82 17.40", "Rh 2.11 14.25 17.62", "Al 2.11 2.84 17.85", "Rh 0.00 7.31 18.04", "Al 2.11 11.77 18.17", "Rh 0.00 16.22 18.45", "Al 0.00 4.79 18.63", "Rh 2.11 9.24 18.83", "Al 0.00 13.70 18.96", "Rh 2.11 18.17 19.23", "Al 2.11 6.75 19.43", "Rh 0.00 11.19 19.57", "Al 2.11 15.63 19.78", "Rh 2.11 4.23 20.02", "Al 0.00 8.68 20.20", "Rh 2.11 13.13 20.38", "Al 0.00 17.60 20.59", "Rh 0.00 6.18 20.80", "Al 2.11 10.62 20.98", "Rh 0.00 15.08 21.16", "Al 0.00 3.67 21.40", "Rh 2.11 8.11 21.61", "Al 0.00 12.56 21.75", "Rh 2.11 17.03 21.95", "Al 2.11 5.61 22.22", "Rh 0.00 10.06 22.35", "Al 2.11 14.52 22.55", "Rh 2.11 3.09 22.73", "Al 0.00 7.53 23.01", "Rh 2.11 12.00 23.14", "Al 0.00 16.47 23.34", "Rh 0.00 5.06 23.56", "Al 2.11 9.49 23.78", "Rh 0.00 13.94 23.89", "Al 2.11 18.43 24.13", "Rh 2.11 6.98 24.40", "Al 0.00 11.43 24.55", "Rh 2.11 15.90 24.70", "Al 2.11 4.47 25.02", "Rh 0.00 8.92 25.13", "Al 2.11 13.41 25.34", "Rh 0.00 17.84 25.43", "Rh 2.11 10.88 25.92", "Al 0.00 6.44 25.97", "Al 0.00 15.33 26.04", "Rh 0.00 3.87 26.23", "Al 2.11 8.32 26.63", "Rh 0.00 12.84 26.63"]}, "run_times": ["search for the boundary's low forms, on the learned potential NEP89 (in LAMMPS) and the learned potential PET-MAD, 2 runs: 1,367 to 1,418 s each on 16 vCPUs (AMD EPYC, Intel Xeon).", "r²SCAN relaxation of the bulk, in our DFT code (2 atoms): 17 s on 16 vCPUs (AMD EPYC).", "r²SCAN relaxation of one form of the boundary, with single points of it and of the perfect crystal, in our DFT code, 3 runs (132 to 134 atoms): 167 to 226 s each on 32 vCPUs (AMD EPYC).", "r²SCAN single points of the bicrystal and the perfect crystal, in our DFT code, 3 runs (132 to 134 atoms): 1,617 to 2,646 s each on 32 vCPUs (AMD EPYC, Intel Xeon).", "search for the weakest cut, on the learned potential PET-MAD (132 atoms): 160 s on 16 vCPUs (AMD EPYC).", "r²SCAN relaxation and single point of the cleaved cell, in our DFT code, 2 runs (132 atoms): 1,591 to 1,932 s each on 32 vCPUs (AMD EPYC).", "PBEsol relaxation of the bulk, in our DFT code (2 atoms): 13 s on 16 vCPUs (AMD EPYC).", "PBEsol single points of the bicrystal and the perfect crystal, in our DFT code (132 atoms): 525 s on 32 vCPUs (AMD EPYC).", "PBEsol single point of the cleaved cell, in our DFT code (132 atoms): 838 s on 32 vCPUs (AMD EPYC).", "RPBE relaxation of the bulk, in our DFT code (2 atoms): 14 s on 16 vCPUs (AMD EPYC).", "RPBE single points of the bicrystal and the perfect crystal, in our DFT code (132 atoms): 344 s on 32 vCPUs (AMD EPYC).", "RPBE single point of the cleaved cell, in our DFT code (132 atoms): 460 s on 32 vCPUs (Intel Xeon)."]}